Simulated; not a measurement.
{"formula": "La2ZnSe4", "space_group": "Fd-3m", "property": "lattice thermal conductivity", "of": {"temperature_K": 300}, "method": {"name": "the phonons' Boltzmann equation with three-phonon, four-phonon and isotope scattering, and wave-like tunnelling between branches, on forces from r²SCAN+rVV10", "program": "The DFT code, phono3py 4.13 and FourPhonon 1.3, with our own scripts for the force constants", "known_error": "In our test of r²SCAN near 300 K on 44 crystals that are bonded in three dimensions, it lay typically 13% above single crystals' measured values and 50% above polycrystals', and one in ten was off by a factor of 2."}, "notes": ["The crystal is taken as perfectly ordered, and any mixing of its elements on one kind of site, as in a solid solution, would usually lower the conductivity, and greatly if their masses differ widely.", "The conductivity is a mean over directions, for the perfect lattice as it is at 0 K, whether or not that survives to this temperature.", "The force constants were fitted to the forces in 44 randomly displaced supercells, with Born charges found by perturbation theory with r²SCAN.", "The strongest bonds set the cubic forces' share, which says little of a loosely held atom.", "The carriers' medians are weighted by the heat that each mode carries, and that of the free path needn't be the product of the other two. These medians follow whichever modes still carry the heat, so more scattering can raise them.", "Branches are counted from the lowest at each wavevector.", "The phonons' mesh has 729 wavevectors, and a listed mode's share of the heat is that of all its equivalent wavevectors together. The modes nearest Γ also stand for the longer waves that the mesh misses, so their shares, and those of the lowest frequencies, depend on the mesh. The four-phonon rates are sampled at random, so the lifetime and share of a mode that is scattered mostly that way can be far off.", "Tunnelling between branches is in the conductivity, and is left out of the shares of the heat and of the medians.", "Wavevectors q are in the reciprocal axes of the conventional cell."], "caution": "The crystal's structure or ground state is in some doubt; see the notes after the results.", "structure": {"origin_choice": 2, "cell": {"a": 11.884}, "sites": [["La", "16c", 0, 0, 0], ["Zn", "8b", 0.375, 0.375, 0.375], ["Se", "32e", 0.2525, 0.2525, 0.2525]], "relaxed_in": "r²SCAN+rVV10", "starting_structure": "a guess, made by putting other elements into a known structure and scaling its cell"}, "values": {"conductivity_W_per_m_K": 1.6, "isotopically_pure_conductivity_W_per_m_K": 1.7, "conductivity_in_100_nm_grains_W_per_m_K": 1.2, "frequency_below_which_heat_is_carried_in_100_nm_grains_cm-1": {"50%": 38, "90%": 96}, "percent_of_heat_by_the_lowest_three_branches_in_100_nm_grains": 48, "lattice_thermal_diffusivity_mm2_per_s": 1.2, "isochoric_heat_capacity_MJ_per_m3_K": 1.34, "heat_carriers": {"median_free_path_nm": 16, "median_speed_km_per_s": 1.7, "median_lifetime_ps": 8.7, "percent_of_heat_capacity_that_carries_half_the_heat": 1.5}, "frequency_below_which_heat_is_carried_cm-1": {"50%": 32, "90%": 83}, "percent_of_heat_by_frequency_cm-1": {"0 to 20": 30, "20 to 40": 37, "40 to 60": 14, "60 to 80": 8, "80 to 100": 3, "100 to 120": 2, "120 to 140": 2, "over 140": 3}, "percent_of_heat_by_branch": {"1": 20, "2": 23, "3": 14, "4": 7, "5": 6, "6": 12, "7 to 42": 18}, "modes_that_carry_the_most_heat": [{"branch": 1, "at": "q = (1/9, 1/9, 1/9)", "equivalent_wavevectors": 8, "frequency_cm-1": 10, "speed_km_per_s": 1.8, "lifetime_ps": 130, "percent_of_heat": 5.8}, {"branch": 2, "at": "q = (1/9, 1/9, 1/9)", "equivalent_wavevectors": 8, "frequency_cm-1": 10, "speed_km_per_s": 1.8, "lifetime_ps": 130, "percent_of_heat": 5.8}, {"branch": 1, "at": "q = (2/9, 0, 0)", "equivalent_wavevectors": 6, "frequency_cm-1": 12, "speed_km_per_s": 1.9, "lifetime_ps": 110, "percent_of_heat": 3.5}, {"branch": 2, "at": "q = (2/9, 0, 0)", "equivalent_wavevectors": 6, "frequency_cm-1": 12, "speed_km_per_s": 1.9, "lifetime_ps": 110, "percent_of_heat": 3.5}, {"branch": 2, "at": "q = (2/9, 2/9, 0)", "equivalent_wavevectors": 12, "frequency_cm-1": 17, "speed_km_per_s": 1.9, "lifetime_ps": 51, "percent_of_heat": 2.9}, {"branch": 6, "at": "q = (1/3, 1/9, 1/9)", "equivalent_wavevectors": 24, "frequency_cm-1": 40, "speed_km_per_s": 3.6, "lifetime_ps": 6.8, "percent_of_heat": 2.7}, {"branch": 5, "at": "q = (2/9, 0, 0)", "equivalent_wavevectors": 6, "frequency_cm-1": 24, "speed_km_per_s": 3.8, "lifetime_ps": 18, "percent_of_heat": 2.5}, {"branch": 1, "at": "q = (2/9, 2/9, 0)", "equivalent_wavevectors": 12, "frequency_cm-1": 16, "speed_km_per_s": 1.8, "lifetime_ps": 47, "percent_of_heat": 2.3}], "heat_capacity_weighted_anharmonic_linewidth_percent_of_frequency": 2.9, "cubic_forces_at_classical_thermal_displacements_percent_of_harmonic": 23, "four_phonon_percent_of_heat_carrying_phonons_scattering": 18, "tunnelling_percent_of_conductivity": 12}, "ground_state": {"method": "r²SCAN+rVV10", "program": "dft", "energy_above_hull_meV_per_atom": 192, "magnetic_order": "none"}, "notes_on_the_results": {"notes": ["The conductivity would be 28% higher without four-phonon scattering, and 2% lower in the relaxation-time approximation.", "Our own correction for the longest sound waves, which phono3py's mesh samples poorly, gives 10% of the conductivity.", "The grains' walls are taken to scatter every phonon. The conductivity in grains includes 0.20 W/(m K) of tunnelling, which was calculated again with the walls' scattering added to the modes' widths.", "Tunnelling isn't calculated again for the mean values without four-phonon scattering and with one isotope of each element, but is held at 0.20 W/(m K).", "By the fitted force constants, the lowest optical mode at Γ is 21 cm⁻¹, with 60% of its kinetic energy on La and 40% on Se; and the lowest mode of the waves that double the cell, at L, is 12 cm⁻¹, moving the atoms mostly across the wavevector, with 58% of its kinetic energy on La and 42% on Se. Under 40 cm⁻¹ the fit can be off by tens of cm⁻¹, and can hide a weak instability. A mode can be low because its atoms are heavy, so these shares needn't show which atom is held most loosely.", "A separate calculation of its harmonic spectrum, by frozen waves, found no imaginary mode at its own wavevectors.", "The remaining notes are on the crystal's structure and ground state.", "At its size, the gap in r²SCAN+rVV10 is typically 20 to 40% too narrow, by our tests, and can be under half the real one."]}, "run_times": {"this_property": ["Drawing of randomly displaced supercells: 1 s on 4 vCPUs (AMD EPYC).", "r²SCAN+rVV10 single point, 48 runs: from 11 s (42 atoms, 4 k-points) to 45 s (70 atoms, 9 k-points) on 16 vCPUs (AMD EPYC), summing to 18 min.", "r²SCAN DFPT permittivity and Born charges with their ground state (14 atoms, 5×5×5 k-mesh, further k-points of its own for the field's response): 49 s on 16 vCPUs (AMD EPYC).", "phono3py and FourPhonon, phonon Boltzmann transport with three-phonon scattering and randomly sampled four-phonon processes, after a fit of force constants to given forces (14 atoms, 729 three-phonon q-points): 2.0 min on 16 vCPUs (AMD EPYC).", "Together these used 5.5 vCPU-hours."]}}